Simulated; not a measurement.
{"material": "Pca2₁ PtGeSe(010) on C2/m Ga₂O₃(100)", "family": "junctions of semiconductors and insulators", "design": {"substrate": "Ga2O3", "film": "PtGeSe", "fit": 1}, "method": "One abrupt interface between two stoichiometric slabs in vacuum, at 0 K, with the film strained to the substrate. Indices are on the axes of each space group's standard setting. Each crystal was relaxed beforehand in r²SCAN+rVV10 in VASP. The learned potential PET-MAD ranked its faces and endings, and with D3 chose the arrangement, and but for magnetic metals and some other magnets set the film's thinning and inner displacements and each slab's far face, which DFT holds as they are. r²SCAN+rVV10 in our DFT code (PAW, 480 eV, dipole correction) relaxed up to 6 Å on each side of the interface, and the same atoms of each slab alone, for up to three pairs of endings. The values are those of the pair with the highest work of separation less the cost of its two cuts, which is the potential's less what the bare slabs gain in DFT. Band edges are those of the unstrained bulk crystals in HSE06, plus any spin–orbit shift from r²SCAN in VASP, lined up by the atoms' potentials in each slab's middle, and followed to the interface along any field there.", "check_against_measurements": {"summary": "The valence offsets were compared with published measurements on 103 pairs, whatever face was measured, and the conduction offsets on 40, many of them derived from measured gaps. They were 0.91 and 0.93 eV off (root mean square). Half of the valence offsets were within 0.38 eV, but 19 missed by over 1 eV, and the worst by 3.9 eV. Sorted afterwards, those with a face that is said to be made neutral by a partly filled plane, or with a warning of a field, did no better than predicting no change, and those with a gap of over 6 eV were about 1.2 eV off. The work and the dipole are unchecked. About a fifth of the library was added after this comparison: most of its magnets, ordered alloys and semimetals, every crystal of over 24 atoms, and those with Pr, Nd or a noble gas.", "properties": {"valence offset": {"bar": "missed, with a mean error in a change of 0.92 eV, against a bar of 0.35 and 1.76 for predicting no change", "least_change_taken_as_resolved": "0.95 eV"}, "conduction offset": {"bar": "missed, with a mean error in a change of 0.70 eV, against a bar of 0.35 and 1.42 for predicting no change", "least_change_taken_as_resolved": "0.95 eV"}}}, "known_limit": "Our DFT code often warns that a k-mesh, which is shifted off Γ, lacks the crystal's symmetry. For 107 bulk crystals with that warning, the HSE06 gaps were within 0.1 eV of VASP's. Its effect on the slabs is untested.", "warnings": ["Nothing tests how far the two crystals would react in time, or whether this interface could be grown. Other faces, endings or oxygen contents can give very different values."], "substrate": {"formula": "Ga2O3", "space_group": "C2/m", "lattice_lengths_A": [12.235, 3.04, 5.807], "face": "(100)", "cells_in_the_ending": 1, "outer_planes_before_relaxing": "GaO₂, Ga at 1.0 Å, O₂ at 2.1 Å", "on_the_relaxed_bare_face": "each element's outermost atom lies at a depth of 0.0 Å for O and 0.3 Å for Ga", "hse06_gap_eV": 4.17, "r2scan_rvv10_gap_without_spin_orbit_coupling_eV": 2.97, "spin_orbit_coupling_included": true, "bare_ionisation_energy_eV": 8.14, "bare_electron_affinity_eV": 3.97}, "film": {"formula": "PtGeSe", "space_group": "Pca2_1", "lattice_lengths_A": [6.037, 6.093, 6.01], "face": "(010)", "cells_in_the_ending": 1, "outer_planes_before_relaxing": "Se₂, Pt₂ at 0.8 Å, Ge₂ at 1.5 Å, Ge₂ at 3.0 Å", "on_the_relaxed_bare_face": "each element's outermost atom lies at a depth of 0.0 Å for Se, 0.9 Å for Pt and 1.5 Å for Ge", "note": "The lattice lengths are the unstrained crystal's, and the bare levels the strained film's.", "hse06_gap_eV": 0.9, "r2scan_rvv10_gap_without_spin_orbit_coupling_eV": 0.67, "spin_orbit_coupling_included": true, "bare_ionisation_energy_eV": 5.9, "bare_electron_affinity_eV": 5.0}, "fit": "1 cell of PtGeSe(010) on 2 of Ga₂O₃(100), with [001] along [001], in 35.3 Å² and 128 atoms; the film is strained by +0.7% and −3.4% in the plane and +1.1% along its normal", "values": {"valence_offset_eV": 1.83, "conduction_offset_eV": -1.44, "work_of_separation_J_per_m2": 0.42, "shortest_distance_across_A": 2.86, "interface_dipole_eV": -0.41, "alignment": "straddling (type I), with the lower conduction edge in PtGeSe and the higher valence edge in PtGeSe"}, "standard_errors": {}, "definitions": {"valence_offset_eV": "The film's valence edge less the substrate's.", "conduction_offset_eV": "The film's conduction edge less the substrate's.", "work_of_separation_J_per_m2": "The energy to part the interface into two relaxed slabs, with the film still strained.", "shortest_distance_across_A": "The shortest distance between an atom of the substrate and one of the film.", "interface_dipole_eV": "How far joining raises the film's levels against the substrate's, from where a common vacuum level puts them."}, "search": ["the learned potential PET-MAD, with D3's dispersion, relaxed 32 placings, and has a work of separation of 0.41 J/m² for this one", "Ga₂O₃ ends, before relaxing and in one cell of its face, in GaO₂, Ga at 1.0 Å, O₂ at 2.1 Å", "PtGeSe ends, before relaxing and in one cell of its face, in Se₂, Pt₂ at 0.8 Å, Ge₂ at 1.5 Å, Ge₂ at 3.0 Å"], "other_endings": [], "bonding": "shortest distance across 2.86 Å (Se–Ga, the film's atom first); contacts within 1.17 times their covalent radii and 0.7 Å of both atoms' shortest: none", "structure": {"cell_A": [[0.0, 5.807, 0.0], [-6.079, 0.0, 0.0], [0.0, 0.0, 61.44]], "symbols": "O O Ga Ga O O Ga Ga O O O O Ga Ga O O Ga Ga O O O O Ga Ga O O Ga Ga O O O O Ga Ga O O Ga Ga O O O O Ga Ga O O Ga Ga O O O O Ga Ga O O Ga Ga O O O O Ga Ga O O Ga Ga O O O O Ga Ga O O Ga Ga O O Se Se Pt Pt Ge Ge Ge Ge Pt Pt Se Se Se Se Pt Pt Ge Ge Ge Ge Pt Pt Se Se Se Se Pt Pt Ge Ge Ge Ge Pt Pt Se Se Se Se Pt Pt Ge Ge Ge Ge Pt Pt Se Se", "substrate_atoms": 80, "positions_from_the_learned_potential_A": [[-1.52, 1.22, 6.96], [-1.52, 4.52, 6.98], [-3.04, 5.78, 7.24], [-1.52, 2.87, 7.84], [-3.04, 2.85, 8.9], [-3.04, 5.8, 9.13], [-1.52, 5.77, 10.14], [-0.0, 2.96, 10.85], [-1.52, 4.15, 10.98], [-1.52, 1.57, 11.05], [-3.04, 2.75, 12.87], [-0.0, 0.14, 12.96], [-1.52, 1.35, 13.04], [-3.04, 4.34, 13.85], [-1.52, 4.3, 14.88], [-1.52, 1.48, 14.97], [-3.04, 1.44, 16.01], [-1.52, 4.43, 16.82], [-3.04, 5.64, 16.9], [-3.04, 3.03, 16.98], [-1.52, 4.21, 18.81], [-1.52, 1.6, 18.9], [-3.04, 2.81, 18.98], [-1.52, 5.8, 19.79], [-3.04, 5.76, 20.83], [-3.04, 2.94, 20.91], [-1.52, 2.9, 21.95], [-0.0, 0.08, 22.76], [-1.52, 1.29, 22.84], [-1.52, 4.49, 22.92], [-3.04, 5.67, 24.74], [-6.07, 3.08, 24.83], [-1.52, 4.28, 24.93], [-3.05, 1.47, 25.65], [-1.53, 1.44, 26.66], [-1.53, 4.39, 26.87], [-3.03, 4.37, 27.95], [-1.52, 1.46, 28.55], [-3.02, 2.73, 28.84], [-3.02, 0.2, 28.86], [-4.56, 1.22, 6.96], [-4.56, 4.52, 6.98], [-0.0, 5.78, 7.24], [-4.56, 2.87, 7.84], [-0.0, 2.85, 8.9], [-0.0, 5.8, 9.13], [-4.56, 5.77, 10.14], [-3.04, 2.96, 10.85], [-4.56, 4.15, 10.98], [-4.56, 1.57, 11.05], [-6.08, 2.75, 12.87], [-3.04, 0.14, 12.96], [-4.56, 1.35, 13.04], [-6.08, 4.34, 13.85], [-4.56, 4.3, 14.88], [-4.56, 1.48, 14.97], [-6.08, 1.44, 16.01], [-4.56, 4.43, 16.82], [-6.08, 5.64, 16.9], [-6.08, 3.03, 16.98], [-4.56, 4.21, 18.81], [-4.56, 1.6, 18.9], [-6.08, 2.81, 18.98], [-4.56, 5.8, 19.79], [-6.08, 5.76, 20.83], [-6.08, 2.94, 20.91], [-4.56, 2.9, 21.95], [-3.04, 0.08, 22.76], [-4.56, 1.29, 22.84], [-4.56, 4.49, 22.92], [-6.07, 5.67, 24.75], [-3.04, 3.08, 24.81], [-4.56, 4.28, 24.94], [-6.06, 1.47, 25.68], [-4.55, 1.44, 26.71], [-4.55, 4.38, 26.89], [-0.01, 4.38, 27.92], [-4.56, 1.46, 28.63], [-0.01, 2.72, 28.76], [-0.02, 0.21, 28.79], [-1.89, 1.36, 54.48], [-3.53, 4.26, 54.48], [-1.2, 4.92, 53.57], [-4.22, 2.02, 53.57], [-0.47, 2.66, 52.99], [-4.95, 5.56, 53.0], [-1.93, 5.57, 51.38], [-3.49, 2.67, 51.38], [-1.23, 1.98, 50.7], [-4.19, 4.88, 50.7], [-0.47, 4.24, 49.93], [-4.95, 1.34, 49.93], [-1.9, 1.33, 48.27], [-3.52, 4.23, 48.27], [-1.15, 4.85, 47.5], [-4.28, 1.95, 47.5], [-0.46, 2.62, 46.77], [-4.96, 5.53, 46.78], [-1.92, 5.53, 45.27], [-3.5, 2.62, 45.27], [-1.24, 1.95, 44.54], [-4.19, 4.85, 44.55], [-0.48, 4.23, 43.77], [-4.94, 1.33, 43.77], [-1.9, 1.33, 42.11], [-3.52, 4.23, 42.12], [-1.15, 4.85, 41.34], [-4.28, 1.95, 41.34], [-0.46, 2.62, 40.61], [-4.96, 5.53, 40.62], [-1.92, 5.53, 39.11], [-3.5, 2.62, 39.11], [-1.24, 1.95, 38.38], [-4.19, 4.85, 38.39], [-0.48, 4.23, 37.61], [-4.94, 1.33, 37.61], [-1.91, 1.34, 35.95], [-3.51, 4.24, 35.96], [-1.15, 4.88, 35.19], [-4.26, 1.98, 35.18], [-0.44, 2.67, 34.5], [-4.97, 5.57, 34.51], [-1.92, 5.56, 32.89], [-3.49, 2.67, 32.9], [-1.19, 2.01, 32.32], [-4.24, 4.91, 32.32], [-0.51, 4.25, 31.44], [-4.92, 1.35, 31.46]], "relaxed_positions_A": [[-1.52, 1.22, 6.96], [-1.52, 4.52, 6.98], [-3.04, 5.78, 7.24], [-1.52, 2.87, 7.84], [-3.04, 2.85, 8.9], [-3.04, 5.8, 9.13], [-1.52, 5.77, 10.14], [-0.0, 2.96, 10.85], [-1.52, 4.15, 10.98], [-1.52, 1.57, 11.05], [-3.04, 2.75, 12.87], [0.0, 0.14, 12.96], [-1.52, 1.35, 13.04], [-3.04, 4.34, 13.85], [-1.52, 4.3, 14.88], [-1.52, 1.48, 14.97], [-3.04, 1.44, 16.01], [-1.52, 4.43, 16.82], [-3.04, 5.64, 16.9], [-3.04, 3.03, 16.98], [-1.52, 4.21, 18.81], [-1.52, 1.6, 18.9], [-3.04, 2.81, 18.98], [-1.52, 5.8, 19.79], [-3.04, 5.76, 20.83], [-3.04, 2.94, 20.91], [-1.52, 2.9, 21.95], [0.0, 0.08, 22.76], [-1.52, 1.29, 22.84], [-1.52, 4.49, 22.92], [-3.05, 5.66, 24.74], [-6.08, 3.08, 24.83], [-1.52, 4.27, 24.93], [-3.05, 1.47, 25.65], [-1.53, 1.43, 26.66], [-1.54, 4.38, 26.87], [-3.04, 4.36, 27.94], [-1.53, 1.45, 28.53], [-3.03, 2.72, 28.83], [-3.03, 0.18, 28.85], [-4.56, 1.22, 6.96], [-4.56, 4.52, 6.98], [-0.0, 5.78, 7.24], [-4.56, 2.87, 7.84], [-0.0, 2.85, 8.9], [-0.0, 5.8, 9.13], [-4.56, 5.77, 10.14], [-3.04, 2.96, 10.85], [-4.56, 4.15, 10.98], [-4.56, 1.57, 11.05], [-6.08, 2.75, 12.87], [-3.04, 0.14, 12.96], [-4.56, 1.35, 13.04], [-6.08, 4.34, 13.85], [-4.56, 4.3, 14.88], [-4.56, 1.48, 14.97], [-6.08, 1.44, 16.01], [-4.56, 4.43, 16.82], [-6.08, 5.64, 16.9], [-6.08, 3.03, 16.98], [-4.56, 4.21, 18.81], [-4.56, 1.6, 18.9], [-6.08, 2.81, 18.98], [-4.56, 5.8, 19.79], [-6.08, 5.76, 20.83], [-6.08, 2.94, 20.91], [-4.56, 2.9, 21.95], [-3.04, 0.08, 22.76], [-4.56, 1.29, 22.84], [-4.56, 4.49, 22.92], [-6.08, 5.66, 24.75], [-3.05, 3.08, 24.8], [-4.56, 4.28, 24.93], [-6.07, 1.46, 25.68], [-4.55, 1.43, 26.71], [-4.55, 4.38, 26.88], [-0.01, 4.36, 27.91], [-4.56, 1.45, 28.62], [-0.02, 2.71, 28.75], [-0.02, 0.19, 28.78], [-1.88, 1.4, 54.51], [-3.53, 4.3, 54.51], [-1.19, 4.96, 53.6], [-4.21, 2.06, 53.6], [-0.46, 2.7, 53.02], [-4.94, 5.6, 53.03], [-1.93, 5.61, 51.42], [-3.48, 2.71, 51.41], [-1.22, 2.02, 50.73], [-4.19, 4.92, 50.73], [-0.46, 4.28, 49.96], [-4.95, 1.38, 49.96], [-1.89, 1.37, 48.3], [-3.51, 4.27, 48.3], [-1.14, 4.89, 47.53], [-4.27, 1.99, 47.53], [-0.46, 2.66, 46.8], [-4.96, 5.57, 46.81], [-1.92, 5.57, 45.3], [-3.5, 2.66, 45.3], [-1.23, 1.99, 44.57], [-4.18, 4.88, 44.58], [-0.47, 4.27, 43.8], [-4.93, 1.37, 43.8], [-1.89, 1.37, 42.14], [-3.51, 4.27, 42.15], [-1.14, 4.89, 41.37], [-4.27, 1.99, 41.37], [-0.46, 2.66, 40.65], [-4.96, 5.57, 40.65], [-1.92, 5.57, 39.14], [-3.5, 2.66, 39.14], [-1.23, 1.99, 38.42], [-4.18, 4.88, 38.42], [-0.47, 4.27, 37.64], [-4.93, 1.37, 37.64], [-1.9, 1.38, 35.98], [-3.51, 4.28, 35.98], [-1.15, 4.91, 35.2], [-4.25, 2.01, 35.2], [-0.43, 2.72, 34.54], [-4.97, 5.61, 34.53], [-1.89, 5.58, 32.92], [-3.49, 2.68, 32.93], [-1.18, 2.03, 32.35], [-4.22, 4.92, 32.35], [-0.5, 4.24, 31.45], [-4.91, 1.34, 31.47]], "largest_force_eV_per_A": 0.022}, "run_times": ["structure search with the learned potential PET-MAD and D3 (128 atoms): 282 s on 16 vCPUs (AMD EPYC).", "r²SCAN+rVV10 potentials and edges of a bulk crystal in our DFT code, 2 runs (10 to 12 atoms): 6 to 9 s each on 16 vCPUs (AMD EPYC).", "HSE06 band edges of a bulk crystal in our DFT code, 2 runs (10 to 12 atoms): 10 to 22 s each on 16 vCPUs (AMD EPYC).", "r²SCAN+rVV10 relaxation of a slab in our DFT code, 3 runs (48 to 128 atoms): 66 to 848 s each on 16 vCPUs (AMD EPYC).", "r²SCAN+rVV10 single point of a slab in our DFT code, 3 runs (48 to 128 atoms): 39 to 298 s each on 16 vCPUs (AMD EPYC, Intel Xeon)."]}